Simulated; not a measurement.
{"film": "amorphous In–Ga–Zn oxide (In:Ga:Zn = 4:1:1)", "defect": "an added H₂ molecule", "series": "H₂ molecules in amorphous In–Ga–Zn oxide (In:Ga:Zn = 4:1:1), from site to site", "method": "Plane-wave PAW DFT in our DFT code, at the one k-point (¼, ¼, ¼) and at the film's own fixed lattice. r²SCAN found the structures, with the middle of a smooth cutoff at 330 eV in the searches and then at 540 eV. HSE06, DD-PBE0 and HISS are single points at those structures, at 510 eV. DD-PBE0 has 1/ε∞ = 0.257 of exact exchange, by the film's calculated ε∞, and HISS is a double range-separated hybrid. An even number of electrons was relaxed without spin, and then tested for a lower magnetic state in r²SCAN, but in the hybrids only at saddles with a narrow gap. \"HSE06, relaxed\" is no single point, but has each structure converged again in HSE06. At each charge DFT relaxed starting structures about the site, and for a full shell that stayed there a learned potential proposed more. The lowest form at the site was taken, which needn't be the lowest in the cell. Where hops were searched, it then settled, step by step, into any lower minimum that it reaches with its electrons kept, either over less than 0.2 eV or, if that minimum is no hop away, by a way no higher than its lowest hop. Values are for the settled form unless they say otherwise. Only intact H₂ was searched, and a split pair may lie lower. Its turning is treated as a harmonic vibration, which is crude in a wide void. A hop moves an O or H by over 1.5 Å to another site, or changes what an H is bonded to. It keeps any trapped electrons at every minimum and saddle on its way, and in r²SCAN has a barrier back of at least 0.15 eV. Its barrier is r²SCAN's highest saddle over the start, with no zero-point energy or correction for images. Where it has several, those within 0.1 eV of that one were tested too, and some lower ones, as where its prefactor is large. Its rate adds the waiting time over any of them that lengthens the wait by a quarter or more in some method. An untested one may still be the slowest. A rate is along that one way, and counts no time in any minimum but the start. A hop's end may fall further. A single hop may be undone, so these aren't the activation energies of diffusion. Climbing-image nudged elastic bands (NEBs) ran towards the likeliest neighbouring minima. A saddle was sought at each hump, and any that converged was relaxed down both sides, until saddles, or NEBs with no hump, joined the two ends, or a few rounds had run. The lowest hops found are given, with each sort of end in turn. Rates are from harmonic transition-state theory with quantum modes and no thermal expansion, times Skodje and Truhlar's tunnelling factor for a parabolic barrier. A prefactor is one saddle's rate divided by exp(−barrier/kT), so it includes the zero-point energy, which the barrier leaves out. Every method's rate has r²SCAN's prefactor, in which any other mode within 15 cm⁻¹ of zero counts as 15. The modes are the whole cell's, at the lower cutoff. Structures and charges are r²SCAN's. In, Ga and Zn count as bonded to O within 2.65, 2.35 and 2.5 Å, and to H within 2.45, 2.2 and 2.25. A bond to O is broken or made if it passes that by 0.15 Å on both sides. Coordinates are in Å from the O, the vacant site, the H or the middle of two H.", "film's_making": "The film is modelled by 7 cubic, periodic and stoichiometric cells of 174 atoms, with no surface and no hydrogen of their own. A learned potential cooled each from a melt, at 10 K/ps from 1,900 to 700 K, at no pressure. 1 more of this film's cells was dropped for beginning to crystallise. r²SCAN relaxed the cells to zero pressure, though a cube keeps a shear stress of about 1 GPa, and aged them: it put a vacancy (neutral, and +2) or a proton at each O, or a hydride beside each metal atom, relaxed, undid that and relaxed again, and kept any form that was over 0.04 eV lower with no O–O or metal–metal bond. A wider search can still find lower ones. A sputtered or ALD film isn't made so, and its structure may differ.", "known_errors": "At 34 sites r²SCAN's search was repeated with twice the effort and another seed. Of their 50 lowest barriers, 37 stayed within 0.05 eV. The rest moved by a median of 24%, and three several-fold, mostly as the defect began in another form. At the full cutoff and with opposite finite differences, 12 hops' r²SCAN prefactors moved by 0.08 of a decade (root mean square; 20%), but the harmonic approximation itself wasn't tested. Converged again in cells eight times as large, in r²SCAN at the lower cutoff, 61 barriers moved by 0.10 eV (root mean square; 12% of their mean), and most where the defect rearranges the film widely. Nine more had saddles whose filled level lay over r²SCAN's conduction edge or within 0.3 eV of it, and at least four of those ionised. Even with their electrons kept at the defect, the nine fell by 25% on average (17% in HSE06 at those structures), and two by over 75%. At the same structures, 31 r²SCAN barriers differed in VASP by 0.05 eV (root mean square; 6%). Against the RPA at the same structures, 36 barriers of defects with H were on average 12% lower in r²SCAN, and 7 to 8% in HSE06 and DD-PBE0, while HISS's scattered by 12%. For 24 of bare vacancies, the root mean square difference was 5% in HSE06 and DD-PBE0, 10% in r²SCAN and 14% in HISS.", "lab_check": "We found no measured barrier or rate that is known to be this defect's, so these values are unchecked. Models of films' anneals and transistors' drift that were built on like calculations have missed their tests against measurements.", "cell": {"atoms": "In48 Ga12 Zn12 O102", "side_Å": 13.23, "film's_density_g/cm³": 6.37}, "site": "cell 2, site 165, an O that was chosen beside its cell's widest void", "charges": [{"charge": "0", "start": {"hydrogen_is": "H₂", "hydrogen": [{"nearest_O_Å": 2.435, "other_H_Å": 0.746, "Bader_charge_e": -0.02}, {"nearest_O_Å": 2.132, "other_H_Å": 0.746, "Bader_charge_e": 0.0}]}, "search": "33 relaxations at neighbouring places, 29 NEBs and 24 saddles", "hops": [{"hop": "H₂ moves to another place", "saddles_on_the_way": 1, "H_moves_Å": [3.53, 3.38], "film's_change": {"furthest_move": "O by 0.37 Å", "bonds_broken": "1 In–O"}, "saddle": {"its_unstable_mode_moves_most": "H", "hydrogen": [{"nearest_O_Å": 2.18, "other_H_Å": 0.754, "Bader_charge_e": -0.13}, {"nearest_O_Å": 1.84, "other_H_Å": 0.754, "Bader_charge_e": 0.11}], "atoms_within_3.5_Å_of_the_moving_H_xyz": "H 0.00 0.00 0.00; H -0.13 0.60 0.44; O 1.66 -1.41 0.17; Zn 2.12 0.32 -0.71; O -1.01 -1.53 -1.53; Ga 0.20 -2.37 -0.34; O -1.35 1.90 0.89; In -2.52 0.71 -0.28; O 1.51 2.19 -0.89; O 1.42 0.03 -2.55; O -1.09 -2.80 0.94; O -1.56 -0.20 3.01", "imaginary_wavenumber_cm⁻¹": 232}, "end": {"hydrogen_is": "H₂", "hydrogen": [{"nearest_O_Å": 2.205, "its_metals": "In at 2.32 Å (4 O)", "other_H_Å": 0.756, "Bader_charge_e": -0.05}, {"nearest_O_Å": 2.138, "its_metals": "In at 2.34 Å (4 O)", "other_H_Å": 0.756, "Bader_charge_e": 0.04}]}, "end_over_the_start_eV": {"r²SCAN": 0.33, "HSE06": 0.26, "DD-PBE0": 0.25, "HISS": 0.15, "HSE06, relaxed": 0.27}, "barrier_eV": {"r²SCAN": 0.54, "HSE06": 0.47, "DD-PBE0": 0.47, "HISS": 0.37, "HSE06, relaxed": 0.48}, "barrier's_range_across_methods": {"eV": 0.18, "percent_of_their_mean": 38}, "zero-point_change_eV": 0.05, "rates": {"100 °C": {"prefactor_THz": 0.45, "log10_of_the_rate_per_second": {"r²SCAN": 4.3, "HSE06": 5.3, "DD-PBE0": 5.4, "HISS": 6.7, "HSE06, relaxed": 5.2}, "range_in_decades": 2.4, "H's_rate_over_D's": 1.3}, "250 °C": {"prefactor_THz": 0.56, "log10_of_the_rate_per_second": {"r²SCAN": 6.5, "HSE06": 7.2, "DD-PBE0": 7.3, "HISS": 8.2, "HSE06, relaxed": 7.2}, "range_in_decades": 1.7, "H's_rate_over_D's": 1.3}, "400 °C": {"prefactor_THz": 0.61, "log10_of_the_rate_per_second": {"r²SCAN": 7.7, "HSE06": 8.2, "DD-PBE0": 8.3, "HISS": 9.0, "HSE06, relaxed": 8.2}, "range_in_decades": 1.3, "H's_rate_over_D's": 1.4}}}, {"hop": "from H₂ to one H on metal and a hydroxyl", "saddles_on_the_way": 1, "H_moves_Å": [1.51, 1.3], "film's_change": {"furthest_move": "Zn by 0.82 Å", "move_over_0.5_Å": "1 Zn", "bonds_broken": "1 In–O and 1 Zn–O", "bonds_made": "1 Ga–O"}, "saddle": {"its_unstable_mode_moves_most": "H", "hydrogen": [{"nearest_O_Å": 1.232, "next_O_Å": 2.51, "between_those_O_Å": 2.87, "nearest_O's_metals": "In at 2.10 Å (6 O), In at 2.16 Å (5 O), In at 2.29 Å (6 O)", "other_H_Å": 0.984, "Bader_charge_e": 0.41}, {"nearest_O_Å": 2.203, "its_metals": "Zn at 1.76 Å (3 O)", "other_H_Å": 0.984, "Bader_charge_e": -0.4}], "atoms_within_3.5_Å_of_the_moving_H_xyz": "H 0.00 0.00 0.00; H 0.96 0.10 -0.18; O -1.12 -0.22 0.46; In 0.20 -1.32 1.96; O -0.83 1.68 -1.67; Zn 2.30 0.68 0.81; In -1.90 1.78 0.14; In -2.26 -1.88 -0.16; O 1.60 0.10 2.57; O -0.79 2.34 1.80; O 1.73 -2.47 0.69; O 1.86 -1.22 -2.20; O -0.76 -2.80 -1.55; Ga 2.75 -1.82 -0.65; O -1.08 -2.87 1.47; O 2.19 2.54 0.64", "imaginary_wavenumber_cm⁻¹": 774}, "end": {"hydrogen_is": "one H on metal and a hydroxyl", "hydrogen": [{"nearest_O_Å": 0.986, "next_O_Å": 2.34, "between_those_O_Å": 2.78, "nearest_O's_metals": "In at 2.10 Å (6 O), In at 2.14 Å (5 O), In at 2.57 Å (6 O)", "other_H_Å": 1.514, "Bader_charge_e": 0.58}, {"nearest_O_Å": 2.355, "its_metals": "Zn at 1.72 Å (3 O), In at 2.03 Å (6 O)", "other_H_Å": 1.514, "Bader_charge_e": -0.47}]}, "end_over_the_start_eV": {"r²SCAN": 0.53, "HSE06": 0.41, "DD-PBE0": 0.41, "HISS": 0.43, "HSE06, relaxed": 0.39}, "barrier_eV": {"r²SCAN": 0.73, "HSE06": 0.72, "DD-PBE0": 0.73, "HISS": 0.81, "HSE06, relaxed": 0.72}, "barrier's_range_across_methods": {"eV": 0.09, "percent_of_their_mean": 12}, "zero-point_change_eV": -0.03, "rates": {"100 °C": {"prefactor_THz": 32.0, "log10_of_the_rate_per_second": {"r²SCAN": 3.6, "HSE06": 3.7, "DD-PBE0": 3.6, "HISS": 2.6, "HSE06, relaxed": 3.8}, "range_in_decades": 1.2, "H's_rate_over_D's": 2.8}, "250 °C": {"prefactor_THz": 16.0, "log10_of_the_rate_per_second": {"r²SCAN": 6.1, "HSE06": 6.2, "DD-PBE0": 6.1, "HISS": 5.4, "HSE06, relaxed": 6.3}, "range_in_decades": 0.9, "H's_rate_over_D's": 2.4}, "400 °C": {"prefactor_THz": 10.0, "log10_of_the_rate_per_second": {"r²SCAN": 7.5, "HSE06": 7.6, "DD-PBE0": 7.5, "HISS": 6.9, "HSE06, relaxed": 7.6}, "range_in_decades": 0.7, "H's_rate_over_D's": 2.1}}}, {"hop": "from H₂ to one H on metal and a hydroxyl", "saddles_on_the_way": 1, "H_moves_Å": [1.29, 1.84], "film's_change": {"furthest_move": "O by 1.20 Å", "move_over_0.5_Å": "3 O, 1 Ga, 1 Zn and 1 In", "bonds_broken": "1 In–O, 1 Ga–O and 2 Zn–O", "bonds_made": "1 In–O, 2 Ga–O and 1 Zn–O"}, "saddle": {"its_unstable_mode_moves_most": "H", "hydrogen": [{"nearest_O_Å": 2.341, "its_metals": "In at 2.05 Å (5 O)", "other_H_Å": 0.871, "Bader_charge_e": -0.31}, {"nearest_O_Å": 1.477, "its_metals": "In at 2.42 Å (5 O)", "other_H_Å": 0.871, "Bader_charge_e": 0.31}], "atoms_within_3.5_Å_of_the_moving_H_xyz": "H 0.00 0.00 0.00; H 0.26 -0.74 -0.39; O -0.64 1.22 0.54; In 0.25 -2.15 1.10; O -2.36 -0.84 0.03; O 1.61 -0.75 1.86; In -2.18 0.95 -1.00; Zn -2.08 0.42 1.73; O 2.32 1.54 -0.12; O -0.82 0.73 -2.58; In 0.88 2.65 0.83; Zn 2.92 -0.17 0.51; O -0.99 -0.99 2.63", "imaginary_wavenumber_cm⁻¹": 521}, "end": {"hydrogen_is": "one H on metal and a hydroxyl", "hydrogen": [{"nearest_O_Å": 2.631, "its_metals": "In at 1.78 Å (5 O)", "other_H_Å": 1.863, "Bader_charge_e": -0.4}, {"nearest_O_Å": 0.977, "next_O_Å": 2.57, "between_those_O_Å": 2.96, "nearest_O's_metals": "Zn at 2.13 Å (5 O), In at 2.18 Å (5 O), In at 2.39 Å (6 O)", "other_H_Å": 1.863, "Bader_charge_e": 0.58}]}, "end_over_the_start_eV": {"r²SCAN": 0.12, "HSE06": 0.06, "DD-PBE0": 0.06, "HISS": 0.15, "HSE06, relaxed": 0.06}, "barrier_eV": {"r²SCAN": 0.82, "HSE06": 0.91, "DD-PBE0": 0.92, "HISS": 1.12, "HSE06, relaxed": 0.92}, "barrier's_range_across_methods": {"eV": 0.3, "percent_of_their_mean": 31}, "zero-point_change_eV": -0.03, "rates": {"100 °C": {"prefactor_THz": 36.0, "log10_of_the_rate_per_second": {"r²SCAN": 2.4, "HSE06": 1.2, "DD-PBE0": 1.1, "HISS": -1.6, "HSE06, relaxed": 1.2}, "range_in_decades": 4.0, "H's_rate_over_D's": 1.8}, "250 °C": {"prefactor_THz": 22.0, "log10_of_the_rate_per_second": {"r²SCAN": 5.4, "HSE06": 4.6, "DD-PBE0": 4.5, "HISS": 2.6, "HSE06, relaxed": 4.5}, "range_in_decades": 2.8, "H's_rate_over_D's": 1.8}, "400 °C": {"prefactor_THz": 16.0, "log10_of_the_rate_per_second": {"r²SCAN": 7.0, "HSE06": 6.4, "DD-PBE0": 6.3, "HISS": 4.8, "HSE06, relaxed": 6.3}, "range_in_decades": 2.2, "H's_rate_over_D's": 1.7}}}]}], "note_on_the_runs": "A run of rough relaxations has up to four, with the time of all and the steps of the longest.", "run_times": ["rough r²SCAN relaxations of a search, in our DFT code, 9 runs (176 atoms): 133 to 513 s each on 8 vCPUs (AMD EPYC).", "rough r²SCAN bands, with their saddles and descents, in our DFT code, 29 runs (176 atoms): 81 to 2,706 s each on 8 vCPUs (AMD EPYC, Intel Xeon).", "r²SCAN saddle search and single point, in our DFT code, 3 runs (176 atoms): 290 to 364 s each on 8 vCPUs (AMD EPYC).", "single points in HSE06, DD-PBE0, HISS, with the search for lower states, in our DFT code, 6 runs (176 atoms): 42 to 58 s each on one H200.", "HSE06 saddle search and single point, in our DFT code, 3 runs (176 atoms): 36 to 38 s each on one H200.", "r²SCAN relaxation and single point, in our DFT code, 3 runs (176 atoms): 279 to 328 s each on 8 vCPUs (AMD EPYC).", "HSE06 relaxation and single point, in our DFT code, 3 runs (176 atoms): 30 to 32 s each on one H200.", "the whole cell's rough r²SCAN force constants, by finite differences, in our DFT code, 4 runs (176 atoms): 224 to 254 s each on one H200."]}